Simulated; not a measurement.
{"series": "added X (5.1 per nm², or 1 for each (1×1) cell of the unreconstructed face), on a rearranged form of bare C54-TiSi₂(001)", "what_changes": "the halogen X", "about": "These values are gathered from the members' own records, and the series may have further members that aren't given here. A pair of members is compared in the methods that have both. The methods disagree on it if two put it in opposite orders, each by more than any stated margin, and it's otherwise too close to tell if one is within that margin. Signs are counted likewise. A percentage is null where the mean size is within the margin. Agreement between methods doesn't show that they're right.", "quantities": [{"quantity": "the mean energy of 1/2 X₂(g) → X(surface), in eV", "methods_and_checks": ["r²SCAN+rVV10, on the lowest structures that a search on learned potentials and DFT's relaxations found. A mean or a change counts from the starting surface. RPBE and rev-vdW-DF2 are single points on the r²SCAN+rVV10 structures and lattice, and of those only rev-vdW-DF2 has dispersion. The cell keeps the untreated lattice, so a modified layer can be strained. Energies have no zero-point, thermal or spin–orbit terms, and none is a barrier. These values haven't been checked against measurements. The starting surface is a rearranged form, which a search with nothing added found below the surface as it was first made."], "members": [{"member": "F", "note": "Back bonds broken in the cell: 15. Added atoms that lie beneath a neighbour: 0. Atoms other than H, N, O, S and halogens that lie over 1.2 Å from the starting places that they best match: 3 Si (up to 4.0 Å) and 2 Ti (up to 3.9 Å). New bonds among the surface's own atoms: 12 Si–Ti and 10 Si–Si. These changes count from the rearranged start. Of the back bonds of the surface as it was first made it breaks fewer (none), so some may only undo that rearrangement.", "r²SCAN+rVV10": -4.59, "RPBE": -4.18, "rev-vdW-DF2": -4.45}, {"member": "Cl", "note": "Back bonds broken in the cell: 15. Added atoms that lie beneath a neighbour: 0. Atoms other than H, N, O, S and halogens that lie over 1.2 Å from the starting places that they best match: 3 Si (up to 4.1 Å) and 2 Ti (up to 3.9 Å). New bonds among the surface's own atoms: 12 Si–Ti and 10 Si–Si. These changes count from the rearranged start. Of the back bonds of the surface as it was first made it breaks fewer (none), so some may only undo that rearrangement.", "r²SCAN+rVV10": -2.79, "RPBE": -2.31, "rev-vdW-DF2": -2.68}, {"member": "Br", "note": "Back bonds broken in the cell: 15. Added atoms that lie beneath a neighbour: 0. Atoms other than H, N, O, S and halogens that lie over 1.2 Å from the starting places that they best match: 3 Si (up to 4.0 Å) and 2 Ti (up to 3.9 Å). New bonds among the surface's own atoms: 12 Si–Ti and 10 Si–Si. These changes count from the rearranged start. Of the back bonds of the surface as it was first made it breaks fewer (none), so some may only undo that rearrangement.", "r²SCAN+rVV10": -2.49, "RPBE": -1.96, "rev-vdW-DF2": -2.39}, {"member": "I", "note": "Back bonds broken in the cell: 15. Added atoms that lie beneath a neighbour: 0. Atoms other than H, N, O, S and halogens that lie over 1.2 Å from the starting places that they best match: 3 Si (up to 4.0 Å) and 2 Ti (up to 3.9 Å). New bonds among the surface's own atoms: 12 Si–Ti and 10 Si–Si. These changes count from the rearranged start. Of the back bonds of the surface as it was first made it breaks fewer (none), so some may only undo that rearrangement.", "r²SCAN+rVV10": -2.09, "RPBE": -1.51, "rev-vdW-DF2": -2.03}], "agreement": {"margin": 0.03, "all methods": {"on_each_member's_sign": {"agree": 4, "disagree": 0}, "on_each_pair's_order": {"agree": 6, "disagree": 0}}, "RPBE against r²SCAN+rVV10": {"on_each_member's_sign": {"agree": 4, "disagree": 0}, "on_each_pair's_order": {"agree": 6, "disagree": 0}, "mean_difference": 0.5, "mean_absolute_difference_as_percent_of_the_mean_size": 16.7, "mean_absolute_difference_in_changes_between_members_as_percent_of_their_mean_size": 7.2}, "rev-vdW-DF2 against r²SCAN+rVV10": {"on_each_member's_sign": {"agree": 4, "disagree": 0}, "on_each_pair's_order": {"agree": 6, "disagree": 0}, "mean_difference": 0.102, "mean_absolute_difference_as_percent_of_the_mean_size": 3.4, "mean_absolute_difference_in_changes_between_members_as_percent_of_their_mean_size": 3.2}}}, {"quantity": "the change of the work function, in eV", "methods_and_checks": ["r²SCAN+rVV10, on the lowest structures that a search on learned potentials and DFT's relaxations found. A mean or a change counts from the starting surface. RPBE and rev-vdW-DF2 are single points on the r²SCAN+rVV10 structures and lattice, and of those only rev-vdW-DF2 has dispersion. The cell keeps the untreated lattice, so a modified layer can be strained. Energies have no zero-point, thermal or spin–orbit terms, and none is a barrier. These values haven't been checked against measurements. The starting surface is a rearranged form, which a search with nothing added found below the surface as it was first made. A rebuilt layer's shift of levels depends on the structure that its search ended in, which all the methods share. In 76 such layers a second search moved it by a mean 22% (0.24 eV) in r²SCAN+rVV10, and by up to 2 eV, with a change of sign. It moved 78 plain overlayers' shifts by a mean 4%, and seven of those by 0.05 to 0.5 eV."], "members": [{"member": "F", "r²SCAN+rVV10": 1.54, "RPBE": 1.52, "rev-vdW-DF2": 1.51}, {"member": "Cl", "r²SCAN+rVV10": 1.38, "RPBE": 1.38, "rev-vdW-DF2": 1.31}, {"member": "Br", "r²SCAN+rVV10": 1.17, "RPBE": 1.12, "rev-vdW-DF2": 1.07}, {"member": "I", "r²SCAN+rVV10": 0.88, "RPBE": 0.82, "rev-vdW-DF2": 0.79}], "agreement": {"margin": 0.03, "all methods": {"on_each_member's_sign": {"agree": 4, "disagree": 0}, "on_each_pair's_order": {"agree": 6, "disagree": 0}}, "RPBE against r²SCAN+rVV10": {"on_each_member's_sign": {"agree": 4, "disagree": 0}, "on_each_pair's_order": {"agree": 6, "disagree": 0}, "mean_difference": -0.0325, "mean_absolute_difference_as_percent_of_the_mean_size": 2.6, "mean_absolute_difference_in_changes_between_members_as_percent_of_their_mean_size": 9.6}, "rev-vdW-DF2 against r²SCAN+rVV10": {"on_each_member's_sign": {"agree": 4, "disagree": 0}, "on_each_pair's_order": {"agree": 6, "disagree": 0}, "mean_difference": -0.0725, "mean_absolute_difference_as_percent_of_the_mean_size": 5.8, "mean_absolute_difference_in_changes_between_members_as_percent_of_their_mean_size": 10.5}}}, {"quantity": "the energy to take off TiX(g), in eV", "methods_and_checks": ["r²SCAN+rVV10. Each value is one local removal from the lowest structure that a search found, with ligands from within 5 Å. What stays behind was only relaxed, so a value is an upper bound, and can jump by several eV between members with the atom that was within reach and how well its hole heals. All the methods share those structures, so their agreement doesn't make such a jump a trend in etching. None has been checked against a measurement. RPBE and rev-vdW-DF2 are single points on the r²SCAN+rVV10 structures and lattice, and of those only rev-vdW-DF2 has dispersion. The cell keeps the untreated lattice, so a modified layer can be strained. Energies have no zero-point, thermal or spin–orbit terms, and none is a barrier."], "members": [{"member": "F", "note": "Bonds cut: 8 Si–Ti. It had 1 of its 1 ligand already.", "r²SCAN+rVV10": 5.75, "RPBE": 5.21, "rev-vdW-DF2": 5.9}, {"member": "Cl", "note": "Bonds cut: 8 Si–Ti. It had 1 of its 1 ligand already.", "r²SCAN+rVV10": 5.87, "RPBE": 5.21, "rev-vdW-DF2": 6.14}, {"member": "Br", "note": "Bonds cut: 8 Si–Ti. It had 1 of its 1 ligand already.", "r²SCAN+rVV10": 5.98, "RPBE": 5.26, "rev-vdW-DF2": 6.27}, {"member": "I", "note": "Bonds cut: 8 Si–Ti. It had 1 of its 1 ligand already.", "r²SCAN+rVV10": 6.18, "RPBE": 5.33, "rev-vdW-DF2": 6.49}], "agreement": {"margin": 0.03, "all methods": {"on_each_member's_sign": {"agree": 4, "disagree": 0}, "on_each_pair's_order": {"agree": 5, "disagree": 0, "too_close_to_tell": 1}}, "RPBE against r²SCAN+rVV10": {"on_each_member's_sign": {"agree": 4, "disagree": 0}, "on_each_pair's_order": {"agree": 5, "disagree": 0, "too_close_to_tell": 1}, "mean_difference": -0.693, "mean_absolute_difference_as_percent_of_the_mean_size": 11.6, "mean_absolute_difference_in_changes_between_members_as_percent_of_their_mean_size": 70.7}, "rev-vdW-DF2 against r²SCAN+rVV10": {"on_each_member's_sign": {"agree": 4, "disagree": 0}, "on_each_pair's_order": {"agree": 6, "disagree": 0}, "mean_difference": 0.255, "mean_absolute_difference_as_percent_of_the_mean_size": 4.3, "mean_absolute_difference_in_changes_between_members_as_percent_of_their_mean_size": 35.7}}}]}